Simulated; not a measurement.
{"formula": "Zr5Ge3B", "space_group": "P6_3/mcm", "property": "Bader charges", "method": {"name": "r²SCAN, with Bader's analysis of the density", "program": "our DFT code", "known_error": "In our tests on over 100 crystals, our DFT code's and VASP's mean charges of an element differed by 0.01 e in the median, and by about 0.3 e at most, in perchlorates, where our DFT code's match a calculation with all the electrons."}, "notes": ["Sites are numbered by element in the order of the structure's list, and are given only where an element's atoms differ by 0.05 e or more.", "A Bader charge is not an oxidation state: in a salt it's usually smaller, and in an alloy it also counts how the atoms share the space.", "Our own script averages the atoms' charges, and gives any maximum of the density on a bond between two like atoms of a non-metal or metalloid to those atoms.", "Electrons between the atoms, as in an electride, count as an atom's unless the density has a maximum there."], "values": {"mean_charges_e": {"Zr": 1.35, "Ge": -1.69, "B": -1.69}, "charges_of_unlike_sites_e": {"Zr1": 1.12, "Zr2": 1.51}, "mean_basin_volumes_Å3": {"Zr": 15.0, "Ge": 24.3, "B": 14.6}}, "structure": {"cell": {"a": 8.132, "c": 5.669}, "sites": [["Zr", "4d", "1/3", "2/3", 0], ["Zr", "6g", 0.2406, 0, 0.25], ["Ge", "6g", 0.6038, 0, 0.25], ["B", "2b", 0, 0, 0]], "relaxed_in": "r²SCAN", "starting_structure": "a guess, made by putting other elements into another crystal's structure, and relaxing or resizing it with learned potentials"}, "ground_state": {"method": "r²SCAN", "program": "our DFT code", "energy_above_hull_meV_per_atom": 20, "magnetic_order": "none"}, "run_times": {"this_property": ["Our DFT code, r²SCAN single point with Bader charges (18 atoms, 324 k-points): 52 s on 4 vCPUs (AMD EPYC)."]}}